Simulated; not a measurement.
{"material": "P6₃/m Si₃N₄(10-10) on R-3 CaSnF₆(11-20)", "family": "junctions of semiconductors and insulators", "design": {"substrate": "CaSnF6", "film": "Si3N4", "fit": 1}, "method": "One abrupt interface between two stoichiometric slabs in vacuum, at 0 K, with the film strained to the substrate. Indices are on the axes of each space group's standard setting. Each crystal was relaxed beforehand in r²SCAN+rVV10 in VASP. The learned potential PET-MAD ranked its faces and endings, and with D3 chose the arrangement, and but for magnetic metals and some other magnets set the film's thinning and inner displacements and each slab's far face, which DFT holds as they are. r²SCAN+rVV10 in our DFT code (PAW, 480 eV, dipole correction) relaxed up to 6 Å on each side of the interface, and the same atoms of each slab alone, for up to three pairs of endings. The values are those of the pair with the highest work of separation less the cost of its two cuts, which is the potential's less what the bare slabs gain in DFT. Band edges are those of the unstrained bulk crystals in HSE06, plus any spin–orbit shift from r²SCAN in VASP, lined up by the atoms' potentials in each slab's middle, and followed to the interface along any field there.", "check_against_measurements": {"summary": "The valence offsets were compared with published measurements on 103 pairs, whatever face was measured, and the conduction offsets on 40, many of them derived from measured gaps. They were 0.91 and 0.93 eV off (root mean square). Half of the valence offsets were within 0.38 eV, but 19 missed by over 1 eV, and the worst by 3.9 eV. Sorted afterwards, those with a face that is said to be made neutral by a partly filled plane, or with a warning of a field, did no better than predicting no change, and those with a gap of over 6 eV were about 1.2 eV off. The work and the dipole are unchecked. About a fifth of the library was added after this comparison: most of its magnets, ordered alloys and semimetals, every crystal of over 24 atoms, and those with Pr, Nd or a noble gas.", "properties": {"valence offset": {"bar": "missed, with a mean error in a change of 0.92 eV, against a bar of 0.35 and 1.76 for predicting no change", "least_change_taken_as_resolved": "0.95 eV"}, "conduction offset": {"bar": "missed, with a mean error in a change of 0.70 eV, against a bar of 0.35 and 1.42 for predicting no change", "least_change_taken_as_resolved": "0.95 eV"}}}, "known_limit": "Our DFT code often warns that a k-mesh, which is shifted off Γ, lacks the crystal's symmetry. For 107 bulk crystals with that warning, the HSE06 gaps were within 0.1 eV of VASP's. Its effect on the slabs is untested.", "warnings": ["Nothing tests how far the two crystals would react in time, or whether this interface could be grown. Other faces, endings or oxygen contents can give very different values."], "caution": "Some of these results are doubtful; see the notes after them.", "substrate": {"formula": "CaSnF6", "space_group": "R-3", "lattice_lengths_A": [5.176, 5.176, 15.222], "face": "(11-20)", "cells_in_the_ending": 1, "outer_planes_before_relaxing": "F, F₂ at 0.8 Å, CaSn at 1.6 Å, F₃ at 2.5 Å (the cut goes through a plane of F₃, and leaves it partly filled, with F)", "on_the_relaxed_bare_face": "each element's outermost atom lies at a depth of 0.0 Å for F, 1.7 Å for Sn and 1.9 Å for Ca", "hse06_gap_eV": 7.97, "r2scan_rvv10_gap_without_spin_orbit_coupling_eV": 6.47, "spin_orbit_coupling_included": true, "bare_ionisation_energy_eV": 11.33, "bare_electron_affinity_eV": 3.36}, "film": {"formula": "Si3N4", "space_group": "P6_3/m", "lattice_lengths_A": [7.597, 7.597, 2.903], "face": "(10-10)", "cells_in_the_ending": 1, "outer_planes_before_relaxing": "Si, N₃ at 0.6 Å, Si at 1.1 Å, Si at 1.5 Å", "on_the_relaxed_bare_face": "each element's outermost atom lies at a depth of 0.0 Å for N and 0.1 Å for Si", "note": "The lattice lengths are the unstrained crystal's, and the bare levels the strained film's.", "hse06_gap_eV": 5.79, "r2scan_rvv10_gap_without_spin_orbit_coupling_eV": 4.97, "spin_orbit_coupling_included": false, "bare_ionisation_energy_eV": 7.53, "bare_electron_affinity_eV": 1.74}, "fit": "4 cells of Si₃N₄(10-10) on 2 of CaSnF₆(11-20), with [0001] along [1-10-1], in 91.0 Å² and 280 atoms; the film is strained by +2.5% and +0.7% in the plane and −1.1% along its normal", "values": {"valence_offset_eV": 6.16, "conduction_offset_eV": 3.98, "work_of_separation_J_per_m2": 1.41, "shortest_distance_across_A": 1.73, "interface_dipole_eV": 2.36, "alignment": "staggered (type II), with the lower conduction edge in CaSnF₆ and the higher valence edge in Si₃N₄"}, "standard_errors": {"valence_offset_eV": 0.05, "conduction_offset_eV": 0.05, "interface_dipole_eV": 0.05}, "definitions": {"valence_offset_eV": "The film's valence edge less the substrate's.", "conduction_offset_eV": "The film's conduction edge less the substrate's.", "work_of_separation_J_per_m2": "The energy to part the interface into two relaxed slabs, with the film still strained.", "shortest_distance_across_A": "The shortest distance between an atom of the substrate and one of the film.", "interface_dipole_eV": "How far joining raises the film's levels against the substrate's, from where a common vacuum level puts them.", "standard_errors": "Rough allowances for tied endings, a field in a slab, charge in r²SCAN's bands or a semimetal's gap on the k-mesh. They aren't statistical, and leave out the method's own error."}, "search": ["the learned potential PET-MAD, with D3's dispersion, relaxed 32 placings, and has a work of separation of 1.65 J/m² for this one", "CaSnF₆ ends, before relaxing and in one cell of its face, in F, F₂ at 0.8 Å, CaSn at 1.6 Å, F₃ at 2.5 Å (the cut goes through a plane of F₃, and leaves it partly filled, with F)", "Si₃N₄ ends, before relaxing and in one cell of its face, in Si, N₃ at 0.6 Å, Si at 1.1 Å, Si at 1.5 Å"], "other_endings": [], "bonding": "shortest distance across 1.73 Å (Si–F, the film's atom first); contacts within 1.17 times their covalent radii and 0.7 Å of both atoms' shortest: Si–F 4.4 per nm² at 1.73–1.79 Å, N–Ca 3.3 per nm² at 2.28–2.41 Å", "structure": {"cell_A": [[5.889, 0.0, 0.0], [2.677, 15.45, 0.0], [0.0, 0.0, 50.4]], "symbols": "F F F Ca Sn F F F F F F Ca Sn F F F F F F Ca Sn F F F F F F Ca Sn F F F F F F Ca Sn F F F F F F Ca Sn F F F F F F Ca Sn F F F F F F Ca Sn F F F F F F Ca Sn F F F F F F Ca Sn F F F F F F Ca Sn F F F F F F Ca Sn F F F F F F Ca Sn F F F F F F Ca Sn F F F Si N N N Si Si N N Si Si N N N Si Si N N N Si Si N N Si Si N N N Si Si N N N Si Si N N Si Si N N N Si Si N N N Si Si N N Si Si N N N Si Si N N N Si Si N N Si Si N N N Si Si N N N Si Si N N Si Si N N N Si Si N N N Si Si N N Si Si N N N Si Si N N N Si Si N N Si Si N N N Si Si N N N Si Si N N Si Si N N N Si Si N N N Si Si N N Si Si N N N Si Si N N N Si Si N N Si Si N N N Si Si N N N Si Si N N Si Si N N N Si", "substrate_atoms": 112, "positions_from_the_learned_potential_A": [[5.75, 2.28, 6.63], [2.41, 3.15, 7.07], [6.74, 5.52, 7.06], [7.2, 7.9, 7.79], [0.74, 3.66, 7.85], [0.55, 1.98, 8.98], [4.88, 4.22, 8.56], [3.23, 7.22, 8.68], [1.68, 4.42, 9.43], [5.91, 7.12, 9.38], [3.31, 1.72, 9.56], [3.6, 3.78, 10.36], [4.26, 7.68, 10.33], [4.0, 5.88, 11.04], [1.27, 0.51, 11.23], [5.51, 3.27, 11.46], [3.99, 0.48, 11.9], [2.38, 3.27, 12.22], [6.86, 5.65, 12.22], [1.34, 7.73, 13.02], [0.67, 3.86, 13.02], [0.36, 2.08, 13.81], [4.85, 4.46, 13.82], [3.27, 7.14, 14.01], [1.68, 4.45, 14.61], [5.99, 7.13, 14.8], [3.25, 1.79, 14.81], [3.61, 3.86, 15.61], [4.28, 7.73, 15.61], [3.98, 5.94, 16.4], [1.24, 0.6, 16.41], [5.55, 3.27, 16.6], [3.95, 0.59, 17.2], [2.38, 3.27, 17.39], [6.86, 5.65, 17.4], [1.34, 7.73, 18.19], [0.67, 3.86, 18.19], [0.38, 2.1, 19.04], [4.8, 4.44, 18.92], [3.02, 6.96, 19.64], [1.48, 4.52, 19.86], [5.87, 7.1, 19.99], [3.09, 1.58, 20.39], [3.43, 3.76, 20.48], [4.28, 7.46, 21.09], [4.23, 5.55, 21.68], [1.47, 0.17, 22.25], [5.2, 3.06, 21.66], [4.13, 0.1, 22.6], [2.05, 3.41, 22.27], [6.46, 5.73, 23.06], [2.68, 15.32, 23.96], [6.23, 3.82, 23.09], [6.06, 2.09, 23.98], [4.59, 4.2, 24.45], [1.64, 4.16, 24.65], [7.09, 10.01, 6.63], [3.75, 10.87, 7.07], [8.08, 13.25, 7.06], [5.86, 0.17, 7.79], [2.07, 11.39, 7.85], [1.88, 9.71, 8.98], [6.22, 11.95, 8.56], [4.57, 14.95, 8.68], [3.02, 12.15, 9.43], [7.24, 14.85, 9.38], [4.65, 9.45, 9.56], [4.94, 11.51, 10.36], [5.6, 15.41, 10.33], [5.34, 13.6, 11.04], [2.61, 8.23, 11.23], [6.85, 10.99, 11.46], [5.33, 8.21, 11.9], [3.71, 10.99, 12.22], [8.2, 13.37, 12.22], [2.68, 15.45, 13.02], [2.01, 11.59, 13.02], [1.7, 9.8, 13.81], [6.19, 12.18, 13.82], [4.61, 14.86, 14.01], [3.02, 12.18, 14.61], [7.33, 14.86, 14.8], [4.59, 9.51, 14.81], [4.95, 11.59, 15.61], [5.62, 15.45, 15.61], [5.32, 13.67, 16.4], [2.58, 8.32, 16.41], [6.89, 11.0, 16.6], [5.29, 8.31, 17.2], [3.71, 10.99, 17.39], [8.2, 13.37, 17.4], [2.68, 15.45, 18.19], [2.01, 11.59, 18.19], [7.25, 9.91, 19.08], [6.24, 12.39, 18.9], [4.41, 14.8, 19.55], [3.07, 11.96, 19.84], [7.28, 14.8, 19.99], [4.26, 9.24, 20.22], [5.19, 11.26, 20.4], [5.65, 15.16, 21.03], [5.48, 13.26, 21.56], [2.75, 7.74, 22.3], [7.07, 10.95, 21.77], [5.47, 8.12, 22.55], [4.17, 10.78, 22.31], [2.64, 13.29, 22.76], [7.17, 7.69, 24.25], [2.53, 11.39, 23.07], [2.29, 9.72, 24.0], [7.07, 11.99, 24.54], [4.04, 11.91, 24.55], [5.83, 3.78, 43.54], [1.49, 0.12, 43.77], [1.42, 2.98, 43.59], [2.74, 13.14, 43.47], [4.21, 14.1, 43.08], [1.44, 1.36, 42.71], [5.86, 1.6, 41.76], [4.21, 14.1, 41.32], [2.74, 14.14, 40.4], [5.87, 1.71, 40.03], [1.45, 2.55, 39.59], [2.76, 12.69, 39.43], [0.02, 0.1, 39.37], [4.24, 11.89, 38.94], [2.69, 15.36, 37.65], [1.42, 3.97, 37.22], [4.17, 14.54, 37.16], [5.88, 1.52, 36.98], [1.46, 2.37, 36.55], [4.2, 13.09, 36.18], [2.73, 13.11, 35.25], [1.46, 2.55, 34.83], [5.88, 2.57, 33.89], [2.73, 13.29, 33.52], [4.2, 14.13, 33.09], [5.9, 1.11, 32.93], [2.76, 11.69, 32.86], [1.49, 0.3, 32.43], [5.84, 3.77, 31.14], [1.49, 0.11, 30.72], [1.43, 2.95, 30.65], [2.72, 13.11, 30.5], [4.19, 13.96, 30.07], [1.46, 1.5, 29.67], [5.87, 1.51, 28.75], [4.18, 14.15, 28.36], [2.71, 14.21, 27.43], [5.89, 1.55, 27.0], [1.48, 2.44, 26.63], [2.71, 12.61, 26.63], [0.02, 0.01, 26.31], [4.18, 11.81, 26.26], [2.89, 3.78, 43.54], [4.43, 0.12, 43.77], [4.36, 2.98, 43.59], [5.69, 13.14, 43.47], [7.16, 14.1, 43.08], [4.39, 1.36, 42.71], [2.91, 1.6, 41.76], [7.16, 14.1, 41.32], [5.69, 14.14, 40.4], [2.92, 1.71, 40.03], [4.39, 2.55, 39.59], [5.7, 12.69, 39.43], [2.97, 0.1, 39.37], [7.18, 11.89, 38.94], [5.64, 15.36, 37.65], [4.37, 3.97, 37.22], [7.11, 14.54, 37.16], [2.94, 1.52, 36.98], [4.41, 2.37, 36.55], [7.14, 13.09, 36.18], [5.67, 13.11, 35.25], [4.41, 2.55, 34.83], [2.94, 2.57, 33.89], [5.67, 13.29, 33.52], [7.14, 14.13, 33.09], [2.96, 1.11, 32.93], [5.71, 11.69, 32.86], [4.44, 0.3, 32.43], [2.9, 3.77, 31.14], [4.43, 0.11, 30.73], [4.37, 2.95, 30.65], [5.67, 13.11, 30.5], [7.13, 13.95, 30.06], [4.4, 1.5, 29.68], [2.94, 1.52, 28.75], [7.12, 14.14, 28.36], [5.65, 14.22, 27.4], [2.95, 1.53, 26.98], [4.42, 2.45, 26.55], [5.64, 12.6, 26.61], [2.96, 0.02, 26.29], [7.12, 11.83, 26.29], [2.76, 11.51, 43.54], [4.3, 7.85, 43.77], [4.23, 10.71, 43.59], [2.88, 5.42, 43.47], [4.34, 6.37, 43.08], [4.25, 9.08, 42.71], [2.78, 9.32, 41.76], [4.35, 6.37, 41.32], [2.88, 6.42, 40.4], [2.79, 9.44, 40.03], [4.26, 10.27, 39.59], [2.89, 4.97, 39.43], [2.83, 7.83, 39.37], [4.37, 4.16, 38.94], [2.83, 7.63, 37.65], [4.23, 11.69, 37.22], [4.3, 6.82, 37.16], [2.8, 9.24, 36.98], [4.27, 10.09, 36.55], [4.33, 5.36, 36.18], [2.86, 5.39, 35.25], [4.27, 10.27, 34.83], [2.8, 10.29, 33.89], [2.86, 5.56, 33.52], [4.33, 6.41, 33.09], [2.83, 8.84, 32.93], [2.9, 3.96, 32.86], [4.3, 8.03, 32.43], [2.76, 11.49, 31.14], [4.29, 7.84, 30.72], [4.23, 10.68, 30.64], [2.88, 5.39, 30.49], [4.35, 6.24, 30.05], [4.25, 9.22, 29.67], [2.78, 9.24, 28.73], [4.38, 6.46, 28.34], [2.91, 6.5, 27.39], [2.76, 9.25, 26.97], [4.23, 10.16, 26.55], [2.99, 4.88, 26.62], [2.76, 7.73, 26.26], [4.45, 4.1, 26.2], [5.7, 11.51, 43.54], [7.25, 7.85, 43.77], [7.17, 10.71, 43.59], [5.82, 5.42, 43.47], [1.4, 6.37, 43.08], [7.2, 9.08, 42.71], [5.73, 9.32, 41.76], [1.4, 6.37, 41.32], [5.82, 6.42, 40.4], [5.73, 9.44, 40.03], [7.2, 10.27, 39.59], [5.84, 4.97, 39.43], [5.78, 7.83, 39.37], [1.43, 4.16, 38.94], [5.77, 7.63, 37.65], [7.18, 11.69, 37.22], [1.36, 6.82, 37.16], [5.75, 9.24, 36.98], [7.22, 10.09, 36.55], [1.39, 5.36, 36.18], [5.8, 5.39, 35.25], [7.22, 10.27, 34.83], [5.75, 10.29, 33.89], [5.81, 5.56, 33.52], [1.39, 6.41, 33.09], [5.77, 8.84, 32.93], [5.84, 3.96, 32.86], [7.25, 8.03, 32.43], [5.71, 11.49, 31.14], [7.24, 7.83, 30.72], [7.18, 10.68, 30.64], [5.82, 5.39, 30.49], [1.41, 6.23, 30.05], [7.19, 9.22, 29.67], [5.72, 9.24, 28.73], [1.43, 6.41, 28.34], [5.85, 6.5, 27.39], [5.7, 9.26, 26.98], [7.16, 10.18, 26.56], [5.91, 4.89, 26.6], [5.79, 7.74, 26.26], [1.51, 4.09, 26.35]], "relaxed_positions_A": [[5.75, 2.28, 6.63], [2.41, 3.15, 7.07], [6.74, 5.52, 7.06], [7.2, 7.9, 7.79], [0.74, 3.66, 7.85], [0.55, 1.98, 8.98], [4.88, 4.22, 8.56], [3.23, 7.22, 8.68], [1.68, 4.42, 9.43], [5.91, 7.12, 9.38], [3.31, 1.72, 9.56], [3.6, 3.78, 10.36], [4.26, 7.68, 10.33], [4.0, 5.88, 11.04], [1.27, 0.51, 11.23], [5.51, 3.27, 11.46], [3.99, 0.48, 11.9], [2.38, 3.27, 12.22], [6.86, 5.65, 12.22], [1.34, 7.73, 13.02], [0.67, 3.86, 13.02], [0.36, 2.08, 13.81], [4.85, 4.46, 13.82], [3.27, 7.14, 14.01], [1.68, 4.45, 14.61], [5.99, 7.13, 14.8], [3.25, 1.79, 14.81], [3.61, 3.86, 15.61], [4.28, 7.73, 15.61], [3.98, 5.94, 16.4], [1.24, 0.6, 16.41], [5.55, 3.27, 16.6], [3.95, 0.59, 17.2], [2.38, 3.27, 17.39], [6.86, 5.65, 17.4], [1.34, 7.73, 18.19], [0.67, 3.86, 18.19], [0.4, 2.08, 18.98], [4.79, 4.4, 18.88], [3.06, 7.02, 19.54], [1.51, 4.54, 19.81], [5.86, 7.09, 19.9], [3.1, 1.6, 20.33], [3.44, 3.78, 20.54], [4.29, 7.52, 21.05], [4.22, 5.6, 21.6], [1.45, 0.19, 22.2], [5.25, 3.13, 21.61], [4.15, 0.13, 22.55], [2.02, 3.43, 22.23], [6.45, 5.76, 23.04], [2.67, 15.31, 24.04], [6.22, 3.84, 23.13], [6.05, 2.07, 23.92], [4.56, 4.19, 24.43], [1.66, 4.15, 24.63], [7.09, 10.01, 6.63], [3.75, 10.87, 7.07], [8.08, 13.25, 7.06], [5.86, 0.17, 7.79], [2.07, 11.39, 7.85], [1.88, 9.71, 8.98], [6.22, 11.95, 8.56], [4.57, 14.95, 8.68], [3.02, 12.15, 9.43], [7.24, 14.85, 9.38], [4.65, 9.45, 9.56], [4.94, 11.51, 10.36], [5.6, 15.41, 10.33], [5.34, 13.6, 11.04], [2.61, 8.23, 11.23], [6.85, 10.99, 11.46], [5.33, 8.21, 11.9], [3.71, 10.99, 12.22], [8.2, 13.37, 12.22], [2.68, 15.45, 13.02], [2.01, 11.59, 13.02], [1.7, 9.8, 13.81], [6.19, 12.18, 13.82], [4.61, 14.86, 14.01], [3.02, 12.18, 14.61], [7.33, 14.86, 14.8], [4.59, 9.51, 14.81], [4.95, 11.59, 15.61], [5.62, 15.45, 15.61], [5.32, 13.67, 16.4], [2.58, 8.32, 16.41], [6.89, 11.0, 16.6], [5.29, 8.31, 17.2], [3.71, 10.99, 17.39], [8.2, 13.37, 17.4], [2.68, 15.45, 18.19], [2.01, 11.59, 18.19], [7.28, 9.89, 19.03], [6.21, 12.35, 18.85], [4.43, 14.85, 19.49], [3.09, 11.99, 19.79], [7.23, 14.82, 19.91], [4.33, 9.27, 20.1], [5.21, 11.28, 20.47], [5.64, 15.2, 21.03], [5.47, 13.29, 21.5], [2.73, 7.79, 22.19], [7.09, 11.02, 21.75], [5.49, 8.17, 22.47], [4.09, 10.75, 22.25], [2.65, 13.3, 22.79], [7.17, 7.67, 24.37], [2.51, 11.4, 23.13], [2.26, 9.68, 23.96], [7.02, 11.97, 24.52], [4.05, 11.86, 24.53], [5.83, 3.77, 43.55], [1.49, 0.12, 43.78], [1.41, 2.97, 43.61], [2.74, 13.14, 43.48], [4.21, 14.09, 43.09], [1.44, 1.35, 42.72], [5.85, 1.59, 41.77], [4.21, 14.09, 41.34], [2.74, 14.14, 40.41], [5.86, 1.7, 40.04], [1.44, 2.54, 39.6], [2.76, 12.69, 39.44], [0.02, 0.09, 39.38], [4.23, 11.88, 38.95], [2.69, 15.35, 37.66], [1.42, 3.96, 37.23], [4.17, 14.53, 37.17], [5.88, 1.51, 36.99], [1.46, 2.36, 36.56], [4.19, 13.08, 36.19], [2.72, 13.1, 35.26], [1.46, 2.54, 34.84], [5.87, 2.56, 33.9], [2.72, 13.28, 33.53], [4.19, 14.13, 33.1], [5.9, 1.11, 32.94], [2.76, 11.68, 32.87], [1.49, 0.29, 32.44], [5.83, 3.76, 31.15], [1.49, 0.11, 30.73], [1.42, 2.95, 30.66], [2.72, 13.1, 30.5], [4.19, 13.95, 30.07], [1.46, 1.5, 29.68], [5.87, 1.51, 28.75], [4.18, 14.13, 28.35], [2.7, 14.23, 27.43], [5.88, 1.55, 27.01], [1.47, 2.45, 26.62], [2.7, 12.63, 26.58], [0.02, 0.03, 26.32], [4.17, 11.81, 26.27], [2.88, 3.77, 43.55], [4.43, 0.12, 43.78], [4.36, 2.97, 43.61], [5.68, 13.14, 43.48], [7.15, 14.09, 43.09], [4.38, 1.35, 42.72], [2.91, 1.59, 41.77], [7.15, 14.09, 41.34], [5.68, 14.14, 40.41], [2.92, 1.7, 40.04], [4.39, 2.54, 39.6], [5.7, 12.69, 39.44], [2.96, 0.09, 39.38], [7.17, 11.88, 38.95], [5.63, 15.35, 37.66], [4.36, 3.96, 37.23], [7.11, 14.53, 37.17], [2.93, 1.51, 36.99], [4.4, 2.36, 36.56], [7.14, 13.08, 36.19], [5.67, 13.1, 35.26], [4.4, 2.54, 34.84], [2.93, 2.56, 33.9], [5.67, 13.28, 33.53], [7.14, 14.13, 33.1], [2.96, 1.11, 32.94], [5.7, 11.68, 32.87], [4.43, 0.29, 32.44], [2.89, 3.76, 31.15], [4.43, 0.1, 30.73], [4.37, 2.94, 30.66], [5.66, 13.1, 30.5], [7.13, 13.95, 30.06], [4.39, 1.49, 29.68], [2.93, 1.52, 28.74], [7.12, 14.12, 28.35], [5.64, 14.24, 27.39], [2.95, 1.52, 26.97], [4.42, 2.46, 26.54], [5.63, 12.61, 26.59], [2.97, 0.02, 26.28], [7.11, 11.83, 26.31], [2.75, 11.5, 43.55], [4.3, 7.84, 43.78], [4.22, 10.7, 43.61], [2.87, 5.41, 43.48], [4.34, 6.37, 43.09], [4.25, 9.08, 42.72], [2.78, 9.32, 41.77], [4.34, 6.37, 41.34], [2.87, 6.41, 40.41], [2.78, 9.43, 40.04], [4.25, 10.27, 39.6], [2.89, 4.96, 39.44], [2.83, 7.82, 39.38], [4.36, 4.16, 38.95], [2.82, 7.62, 37.66], [4.23, 11.69, 37.23], [4.3, 6.81, 37.17], [2.8, 9.24, 36.99], [4.27, 10.08, 36.56], [4.33, 5.36, 36.19], [2.85, 5.38, 35.26], [4.27, 10.27, 34.84], [2.8, 10.28, 33.9], [2.86, 5.56, 33.53], [4.32, 6.4, 33.1], [2.82, 8.83, 32.94], [2.89, 3.95, 32.87], [4.3, 8.02, 32.44], [2.76, 11.49, 31.15], [4.29, 7.83, 30.73], [4.23, 10.67, 30.65], [2.88, 5.38, 30.49], [4.35, 6.23, 30.06], [4.24, 9.22, 29.68], [2.77, 9.24, 28.73], [4.37, 6.45, 28.34], [2.91, 6.51, 27.39], [2.76, 9.25, 26.98], [4.22, 10.16, 26.56], [2.99, 4.9, 26.6], [2.77, 7.74, 26.27], [4.44, 4.1, 26.21], [5.69, 11.5, 43.55], [7.24, 7.84, 43.78], [7.17, 10.7, 43.61], [5.82, 5.41, 43.48], [1.4, 6.37, 43.09], [7.19, 9.08, 42.72], [5.72, 9.32, 41.77], [1.4, 6.37, 41.34], [5.81, 6.41, 40.41], [5.73, 9.43, 40.04], [7.2, 10.27, 39.6], [5.83, 4.96, 39.44], [5.77, 7.82, 39.38], [1.42, 4.16, 38.95], [5.77, 7.62, 37.66], [7.17, 11.69, 37.23], [1.35, 6.81, 37.17], [5.74, 9.24, 36.99], [7.21, 10.08, 36.56], [1.38, 5.36, 36.19], [5.8, 5.38, 35.26], [7.21, 10.27, 34.84], [5.74, 10.28, 33.9], [5.8, 5.56, 33.53], [1.38, 6.4, 33.1], [5.77, 8.83, 32.94], [5.84, 3.95, 32.87], [7.24, 8.02, 32.44], [5.7, 11.49, 31.15], [7.24, 7.83, 30.72], [7.17, 10.67, 30.65], [5.82, 5.38, 30.49], [1.4, 6.22, 30.06], [7.19, 9.22, 29.68], [5.72, 9.24, 28.74], [1.43, 6.4, 28.34], [5.84, 6.51, 27.4], [5.7, 9.26, 26.99], [7.16, 10.18, 26.56], [5.91, 4.91, 26.56], [5.78, 7.75, 26.28], [1.51, 4.09, 26.36]], "largest_force_eV_per_A": 0.063}, "notes_on_the_results": {"warnings": ["CaSnF₆'s bare levels, and so the dipole, are those of its partly filled plane, and may be far from a real surface's. So may the line-up, where the crystals hardly bond.", "The slab of Si₃N₄ carries a field, by which its levels are put 0.34 eV higher at the interface than in its middle. The values are less sure for that.", "Alone, the slab of Si₃N₄ has states deep in its gap, as a face that isn't fully reconstructed does. Its bare levels, the dipole and the work may therefore be far from a real surface's, and so may the line-up where the crystals hardly bond."]}, "run_times": ["structure search with the learned potential PET-MAD and D3 (280 atoms): 878 s on 16 vCPUs (AMD EPYC).", "r²SCAN+rVV10 potentials and edges of a bulk crystal in our DFT code, 2 runs (8 to 14 atoms): 6 to 7 s each on 16 vCPUs (AMD EPYC).", "HSE06 band edges of a bulk crystal in our DFT code, 2 runs (8 to 14 atoms): 7 to 12 s each on 16 vCPUs (AMD EPYC).", "r²SCAN+rVV10 relaxation of a slab in our DFT code, 3 runs (112 to 280 atoms): 159 to 1,162 s each on 16 vCPUs (Intel Xeon).", "r²SCAN+rVV10 single point of a slab in our DFT code, 3 runs (112 to 280 atoms): 66 to 654 s each on 16 vCPUs (Intel Xeon)."]}